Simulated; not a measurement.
{"formula": "K2EuP4O12", "space_group": "I-4", "property": "effective masses", "method": {"name": "r²SCAN without spin–orbit coupling or phonons, as the bare bands' conductivity masses, averaged over each edge's carriers at 300 K", "program": "The DFT code and BoltzTraP2 26.3.1", "known_error": "We have no test on magnets or on bands as narrow as its holes', whose masses depend strongly on the functional, and whose real carriers often hop as small polarons."}, "notes": ["A carrier's mass is the harmonic mean over directions.", "The distance to the next band is the least at one k-point, among the states within 0.1 eV of the edge.", "A density-of-states mass is that of one band with both spins which would hold as many carriers.", "Spin–orbit coupling on its heavy atoms can change the masses markedly.", "The moments are held in their order, which a real crystal may have lost at 300 K. Another order, even of nearly the same energy, can halve or double a heavy mass.", "Values are capped at 50 mₑ. A heavier mass is only rough, and the interpolation's noise can make it far too light.", "r²SCAN puts europium's filled 4f states too high, so the holes here may be theirs where a real crystal's aren't.", "The remaining notes are on the crystal's structure and ground state.", "r²SCAN can make the volume of a compound of divalent Eu 5% too small.", "r²SCAN puts europium's filled 4f states too high, so the real gap may be much wider than r²SCAN's.", "r²SCAN can choose the wrong magnetic order, or give one to a crystal that really has none."], "caution": "Some of these results are doubtful; see the notes after them.", "structure": {"cell": {"a": 7.426, "c": 10.162}, "sites": [["K", "4e", 0, 0, 0.1735], ["Eu", "2c", 0, 0.5, 0.25], ["P", "8g", 0.1583, 0.22, 0.5341], ["O", "8g", 0.0542, 0.8043, 0.565], ["O", "8g", 0.1121, 0.6923, 0.0408], ["O", "8g", 0.189, 0.7523, 0.3365]], "relaxed_in": "r²SCAN", "starting_structure": "a guess, made by putting other elements into another crystal's structure, and relaxing or resizing it with learned potentials"}, "values": {"electron_mass_mₑ": 0.53, "electron_masses_by_direction_mₑ": {"in the ab plane": 0.52, "along c": 0.56}, "electron_density_of_states_mass_mₑ": 0.35, "effective_density_of_conduction_states_at_300_K_per_cm3": 5.3e+18, "conduction_bottom_at": "Γ", "distance_to_the_next_conduction_band_of_its_spin_eV": 1.41, "distance_to_the_conduction_bottom_of_the_other_spin_eV": 0.06, "hole_mass_mₑ": "over 50", "hole_masses_by_direction_mₑ": {"in the ab plane": "over 50", "along c": "over 50"}, "hole_density_of_states_mass_mₑ": 34, "effective_density_of_valence_states_at_300_K_per_cm3": 4.9e+21, "valence_top_at": "Γ", "distance_to_the_next_valence_band_of_its_spin_eV": 0.01, "distance_to_the_valence_top_of_the_other_spin_eV": "over 3"}, "ground_state": {"method": "r²SCAN", "program": "dft", "energy_above_hull_meV_per_atom": 3, "magnetic_order": "ferromagnetic", "kind_of_order_is_decided_in_this_method": false}, "notes_on_the_results": {"notes": ["Holes, whose edge lies at Γ: 920 mₑ in the ab plane and 570 along c, with a harmonic mean of 770. Their density-of-states mass, that of one band with both spins which would hold as many carriers as all their valleys do, is 33.6 mₑ. At the edge's own wavevector, the next band of its spin lies 0.04 eV lower. Among the states within 0.1 eV of the edge, that vertical distance falls to about 0.01 eV. The other spin's edge lies about 5.83 eV lower.", "The gap of these bands, 0.70 eV, is well under HSE06's, 2.83, so their edges may be other states than the real ones, or have other shapes.", "The remaining notes are on the crystal's structure and ground state.", "The magnetic order is undecided, since the lowest states are too close to rank with confidence. The spins lie 7.3 Å or more apart and hardly couple, so they would be paramagnetic at all but the lowest temperatures."]}, "run_times": {"this_property": ["r²SCAN single point with band energies, 5 runs (19 atoms, 6×6×6 k-mesh, spin-polarised): from 16 s (bands at 32 k-points) to 99 s (bands at 320 k-points) on 16 vCPUs, summing to 4.8 min.", "BoltzTraP2, band interpolation and Boltzmann transport (19 atoms, 9 bands, 141 irreducible k-points): 5 s on 4 vCPUs (AMD EPYC).", "Together these used 77 vCPU-minutes."]}}